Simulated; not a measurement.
{"formula": "SrZr2F10", "space_group": "C2/c", "property": "orbital make-up of the electronic states", "method": {"name": "r²SCAN, with Löwdin's projections of the states", "program": "our DFT code", "known_error": "In our tests on 61 crystals, our DFT code and VASP agreed within 0.05 eV on a centre and 1 point on a share nine times in ten, but another choice of orbitals often changes a share by 10 to 60% of itself, and typically moves a centre by 0.1 eV, or by 0.3 for an early metal's d and 0.7 for a metal's p."}, "notes": ["Our DFT code projects the states on free atoms' orbitals, made orthogonal by Löwdin's method, and our own script averages over energy, so counts and shares are approximate.", "A shell's centre is the mean energy of the middle 80% of its filled states, over all its element's atoms, and its marks are the means around their 10% and 90% points. Its count includes its share of the bonds, so a formally empty shell has one too.", "What a shell has below the lowest energy that is counted, as in the 2s bands of N, O and F, is left out, so its count can be short.", "Energies are from the valence-band top, and states are counted down to −12 eV. A shell may have gaps between its marks, so its centre is a mean and needn't be a level. Weight in a distant band can pull a mark far out, and the centre too.", "The shares of the highest filled and the lowest empty state are means over any states that are degenerate with them. Those within 0.3 eV can differ, since a flatter band nearby can outweigh that state.", "The rest of the states lies in shells that aren't named, such as most elements' outer s, or in no orbital, as between the atoms. Most metals' empty p shells aren't projected on, so their neighbours' counts and shares take in part of that weight.", "The empty d shell of Sr is projected on for the shares, and not for the counts.", "The d shell of Sr is wide enough to take in part of the neighbours' states, so its weight in the filled states can be too high.", "The remaining notes are on the crystal's structure and ground state.", "The gap of a halide in r²SCAN is typically 25 to 35% too narrow, by our tests."], "structure": {"cell": {"a": 5.801, "b": 15.696, "c": 8.803, "beta": 106.2}, "sites": [["Sr", "4e", 0, 0.0732, 0.25], ["Zr", "8f", 0.1866, 0.3487, 0.0855], ["F", "4e", 0, 0.3127, 0.25], ["F", "4e", 0, 0.8031, 0.25], ["F", "8f", 0.1325, 0.3634, 0.5693], ["F", "8f", 0.134, 0.2116, 0.0699], ["F", "8f", 0.1906, 0.0595, 0.0293], ["F", "8f", 0.2441, 0.4454, 0.2367]], "relaxed_in": "r²SCAN", "starting_structure": "a guess, made by putting other elements into another crystal's structure, and relaxing or resizing it with learned potentials"}, "values": {"filled_shells": {"Zr 4d": {"electrons_per_atom": 1.5, "centre_eV": -2.78, "lower_mark_eV": -3.7, "upper_mark_eV": -1.5}, "F 2p": {"electrons_per_atom": 5.6, "centre_eV": -1.59, "lower_mark_eV": -3.3, "upper_mark_eV": -0.4}}, "shares_within_0.3_eV_of_the_valence_band_top_percent": {"F 2p": 98, "Sr 4d": 1, "the rest": 1}, "shares_within_0.3_eV_of_the_conduction_band_bottom_percent": {"Zr 4d": 87, "F 2p": 10, "Sr 4d": 1, "the rest": 2}, "shares_of_the_highest_filled_state_percent": {"F 2p": 99, "the rest": 1}, "shares_of_the_lowest_empty_state_percent": {"Zr 4d": 88, "F 2p": 8, "Sr 4d": 2, "the rest": 1}}, "ground_state": {"method": "r²SCAN", "program": "our DFT code", "energy_above_hull_meV_per_atom": 26, "magnetic_order": "none"}, "run_times": {"this_property": ["Our DFT code, r²SCAN single point with density of states, 2 runs (26 atoms, 75 k-points, 847-point k-mesh for the density of states): 65 to 87 s each on 16 vCPUs (AMD EPYC).", "Of these, the runs added for the analysis of the shells (methods run: r²SCAN) used 23 vCPU-minutes.", "Of these, the runs added for the analysis of the band edges (methods run: r²SCAN) used 17 vCPU-minutes.", "A calculation may also rest on runs that weren't added for it."]}}